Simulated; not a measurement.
{"formula": "LaCu2InGe", "space_group": "P4/nmm", "property": "Bader charges", "method": {"name": "r²SCAN, with Bader's analysis of the density", "program": "our DFT code", "known_error": "In our tests on over 100 crystals, our DFT code's and VASP's mean charges of an element differed by 0.01 e in the median, and by about 0.3 e at most, in perchlorates, where our DFT code's match a calculation with all the electrons."}, "notes": ["Sites are numbered by element in the order of the structure's list, and are given only where an element's atoms differ by 0.05 e or more.", "A Bader charge is not an oxidation state: in a salt it's usually smaller, and in an alloy it also counts how the atoms share the space.", "Our own script averages the atoms' charges, and gives any maximum of the density on a bond between two like atoms of a non-metal or metalloid to those atoms.", "Electrons between the atoms, as in an electride, count as an atom's unless the density has a maximum there."], "structure": {"origin_choice": 2, "cell": {"a": 4.297, "c": 10.6}, "sites": [["La", "2c", 0.25, 0.25, 0.224], ["Cu", "2a", 0.75, 0.25, 0], ["Cu", "2c", 0.25, 0.25, 0.6529], ["In", "2b", 0.75, 0.25, 0.5], ["Ge", "2c", 0.25, 0.25, 0.8787]], "relaxed_in": "r²SCAN", "starting_structure": "a guess, made by putting other elements into a known structure and scaling its cell"}, "values": {"mean_charges_e": {"La": 1.54, "Cu": -0.38, "In": -0.1, "Ge": -0.68}, "charges_of_unlike_sites_e": {"Cu1": -0.21, "Cu2": -0.55}, "mean_basin_volumes_Å3": {"La": 22.2, "Cu": 16.2, "In": 22.6, "Ge": 20.5}}, "ground_state": {"method": "r²SCAN", "program": "our DFT code", "energy_above_hull_meV_per_atom": 0, "magnetic_order": "none"}, "run_times": {"this_property": ["Our DFT code, r²SCAN single point with Bader charges (10 atoms, 432 k-points): 26 s on 4 vCPUs (AMD EPYC)."]}}